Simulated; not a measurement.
{"formula": "Sc8CO4N3", "space_group": "R-3m", "property": "orbital make-up of the electronic states", "method": {"name": "r²SCAN, with Löwdin's projections of the states", "program": "our DFT code", "known_error": "In our tests on 61 crystals, our DFT code and VASP agreed within 0.05 eV on a centre and 1 point on a share nine times in ten, but another choice of orbitals often changes a share by 10 to 60% of itself, and typically moves a centre by 0.1 eV, or by 0.3 for an early metal's d and 0.7 for a metal's p."}, "notes": ["Our DFT code projects the states on free atoms' orbitals, made orthogonal by Löwdin's method, and our own script averages over energy, so counts and shares are approximate.", "A shell's centre is the mean energy of the middle 80% of its filled states, over all its element's atoms, and its marks are the means around their 10% and 90% points. Its count includes its share of the bonds, so a formally empty shell has one too.", "What a shell has below the lowest energy that is counted, as in the 2s bands of N, O and F, is left out, so its count can be short.", "Energies are from the Fermi level, and states are counted down to −12 eV. A shell may have gaps between its marks, so its centre is a mean and needn't be a level. Weight in a distant band can pull a mark far out, and the centre too.", "Densities of states are of both spins, and are converged to about 5%, except beside narrow peaks and in dips. Those at the Fermi level are averaged over about 0.1 eV, so beside a steep edge they take in its tail.", "The rest of the states lies in shells that aren't named, such as most elements' outer s, or in no orbital, as between the atoms. Most metals' empty p shells aren't projected on, so their neighbours' counts and shares take in part of that weight.", "The d shell of Sc is wide enough to take in part of the neighbours' states, so its weight in the filled states and at the Fermi level can be too high."], "values": {"filled_shells": {"Sc 3d": {"electrons_per_atom": 1.6, "centre_eV": -4.16, "lower_mark_eV": -7.3, "upper_mark_eV": -0.5}, "C 2p": {"electrons_per_atom": 3.5, "centre_eV": -2.91, "lower_mark_eV": -4.3, "upper_mark_eV": -2.5}, "O 2p": {"electrons_per_atom": 5.0, "centre_eV": -6.59, "lower_mark_eV": -7.4, "upper_mark_eV": -5.3}, "N 2p": {"electrons_per_atom": 4.2, "centre_eV": -4.54, "lower_mark_eV": -5.6, "upper_mark_eV": -3.8}}, "states_at_the_fermi_level_per_eV_per_atom": 0.24, "mean_states_per_eV_per_atom_in_ranges_from_the_fermi_level": {"−1.5 to 0 eV": 0.12, "−0.3 to 0 eV": 0.21, "0 to 0.3 eV": 0.27, "0 to 1.5 eV": 0.35}, "shares_at_the_fermi_level_percent": {"Sc 3d": 88, "O 2p": 5, "N 2p": 3, "C 2p": 1, "the rest": 2}, "states_at_the_fermi_level_per_eV_per_atom_of_its_element": {"Sc 3d": 0.43, "C 2p": 0.056, "O 2p": 0.05, "N 2p": 0.042}}, "structure": {"cell": {"a": 6.351, "c": 15.585}, "sites": [["Sc", "6c", 0, 0, 0.254], ["Sc", "18h", 0.1662, 0.8338, 0.0799], ["C", "3a", 0, 0, 0], ["O", "3b", 0, 0, 0.5], ["O", "9d", 0.5, 0, 0.5], ["N", "9e", 0.5, 0, 0]], "relaxed_in": "r²SCAN", "starting_structure": "a guess, made by putting other elements into another crystal's structure, and relaxing or resizing it with learned potentials"}, "ground_state": {"method": "r²SCAN", "program": "our DFT code", "energy_above_hull_meV_per_atom": 1, "magnetic_order": "none"}, "notes_on_the_results": {"notes": ["Within 1.5 eV of the Fermi level the density of states, per eV and atom and averaged over about 0.1 eV, is highest (0.50) at the upper end of that range. Within 1.5 eV of the Fermi level it is lowest (0.028) at the lower end of that range."]}, "run_times": {"this_property": ["Our DFT code, r²SCAN single point with density of states (16 atoms, 7×7×7 k-mesh, 13×13×13 k-mesh for the density of states): 21 s on 16 vCPUs (AMD EPYC)."]}}